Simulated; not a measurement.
{"formula": "NiAgAs2", "space_group": "P-3m1", "property": "Bader charges", "method": {"name": "r²SCAN, with Bader's analysis of the density", "program": "our DFT code", "known_error": "In our tests on over 100 crystals, our DFT code's and VASP's mean charges of an element differed by 0.01 e in the median, and by about 0.3 e at most, in perchlorates, where our DFT code's match a calculation with all the electrons."}, "notes": ["A Bader charge is not an oxidation state: in a salt it's usually smaller, and in an alloy it also counts how the atoms share the space.", "Our own script averages the atoms' charges, and gives any maximum of the density on a bond between two like atoms of a non-metal or metalloid to those atoms.", "Electrons between the atoms, as in an electride, count as an atom's unless the density has a maximum there."], "values": {"mean_charges_e": {"Ni": 0.07, "Ag": 0.21, "As": -0.14}, "mean_basin_volumes_Å3": {"Ni": 11.2, "Ag": 18.5, "As": 19.4}}, "structure": {"cell": {"a": 3.798, "c": 5.485}, "sites": [["Ni", "1a", 0, 0, 0], ["Ag", "1b", 0, 0, 0.5], ["As", "2d", "1/3", "2/3", 0.1829]], "relaxed_in": "r²SCAN", "starting_structure": "a guess, made by putting other elements into a structure that a learned potential had relaxed, and scaling its cell"}, "ground_state": {"method": "r²SCAN", "program": "our DFT code", "energy_above_hull_meV_per_atom": 112, "magnetic_order": "none"}, "run_times": {"this_property": ["Our DFT code, r²SCAN single point with Bader charges (4 atoms, 3,600 k-points): 27 s on 4 vCPUs (AMD EPYC)."]}}